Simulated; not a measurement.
{"series": "Adsorption of compounds of W on Si(100)-(2×1), with one OH and one H on each dimer, and every OH on the same side of the row", "what_changes": "the ligands", "about": "These values are gathered from the members' own records, and the series may have further members that aren't given here. A pair of members is compared in the methods that have both. The methods disagree on it if two put it in opposite orders, each by more than any stated margin, and it's otherwise too close to tell if one is within that margin. Signs are counted likewise. A percentage is null where the mean size is within the margin. Agreement between methods doesn't show that they're right.", "quantities": [{"quantity": "adsorption energy, in eV", "methods_and_checks": ["Plane-wave PAW DFT, with one adsorbate in a periodic slab's cell. A learned potential proposed the poses, r²SCAN+rVV10 relaxed the best, and the other functionals took its lowest structure, which they relaxed again on metals and left as it was elsewhere, so another form may be lower in them. Each value is for the lowest structure found in which the adsorbate stays whole, counted from the clean slab and the free adsorbate, and is negative for binding. A member that reacted in every start, or in effect in its lowest structure, is missing. Reactions weren't searched for and no barrier was calculated, so a member with no remark on a lower product may be only metastable too. Members can also differ in their cell, as each one's coverage shows, and unlike surfaces in their slab's thickness and in how fully they're ended."], "members": [{"member": "WOCl4", "note": "0.8 per nm²; W bonded to the surface's O at 2.30 Å, hydrogen-bonded; counted from a metastable form of the clean slab; its class is unchecked against measurements; its own record has a doubt", "r²SCAN+rVV10": -1.23, "rev-vdW-DF2": -1.11, "RPBE-D3": -1.01, "HSE06-D3": -1.36}, {"member": "WCl5", "note": "0.8 per nm²; W bonded to the surface's O at 1.83 Å, hydrogen-bonded, with 1 O–H bond of the slab opened; counted from a metastable form of the clean slab; its class is unchecked against measurements", "r²SCAN+rVV10": -1.81, "rev-vdW-DF2": -1.69, "RPBE-D3": -1.54, "HSE06-D3": -1.99, "ωB97M-V": -1.83}, {"member": "WCl6", "note": "0.8 per nm²; hydrogen-bonded; counted from a metastable form of the clean slab; the search also met a lower product of a reaction, at -1.28 eV in r²SCAN+rVV10; its class is unchecked against measurements; its own record has a doubt", "r²SCAN+rVV10": -0.78, "rev-vdW-DF2": -0.73, "RPBE-D3": -0.75, "HSE06-D3": -0.81}, {"member": "W(CO)6", "note": "0.8 per nm²; no bond to the surface; counted from a metastable form of the clean slab; its class is unchecked against measurements", "r²SCAN+rVV10": -0.49, "rev-vdW-DF2": -0.4, "RPBE-D3": -0.44, "HSE06-D3": -0.59, "ωB97M-V": -0.57}, {"member": "W(NtBu)2(NMe2)2", "note": "0.4 per nm²; hydrogen-bonded; counted from a metastable form of the clean slab; its class is unchecked against measurements", "r²SCAN+rVV10": -0.94, "rev-vdW-DF2": -0.84, "RPBE-D3": -0.89, "HSE06-D3": -0.98, "ωB97M-V": -0.96}], "agreement": {"margin": 0.05, "all methods": {"on_each_member's_sign": {"agree": 5, "disagree": 0}, "on_each_pair's_order": {"agree": 10, "disagree": 0}}, "rev-vdW-DF2 against r²SCAN+rVV10": {"on_each_member's_sign": {"agree": 5, "disagree": 0}, "on_each_pair's_order": {"agree": 10, "disagree": 0}, "mean_difference": 0.096, "mean_absolute_difference_as_percent_of_the_mean_size": 9.1, "mean_absolute_difference_in_changes_between_members_as_percent_of_their_mean_size": 5.5}, "RPBE-D3 against r²SCAN+rVV10": {"on_each_member's_sign": {"agree": 5, "disagree": 0}, "on_each_pair's_order": {"agree": 10, "disagree": 0}, "mean_difference": 0.124, "mean_absolute_difference_as_percent_of_the_mean_size": 11.8, "mean_absolute_difference_in_changes_between_members_as_percent_of_their_mean_size": 21.0}, "HSE06-D3 against r²SCAN+rVV10": {"on_each_member's_sign": {"agree": 5, "disagree": 0}, "on_each_pair's_order": {"agree": 10, "disagree": 0}, "mean_difference": -0.096, "mean_absolute_difference_as_percent_of_the_mean_size": 9.1, "mean_absolute_difference_in_changes_between_members_as_percent_of_their_mean_size": 12.6}, "ωB97M-V against r²SCAN+rVV10": {"on_each_member's_sign": {"agree": 3, "disagree": 0}, "on_each_pair's_order": {"agree": 3, "disagree": 0}, "mean_difference": -0.04, "mean_absolute_difference_as_percent_of_the_mean_size": 3.7, "mean_absolute_difference_in_changes_between_members_as_percent_of_their_mean_size": 4.5}}}]}